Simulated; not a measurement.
{"material": "P3₁21 Te(10-10) on P-4m2 InGaSb₂(001) [zincblende (100)]", "family": "junctions of semiconductors and insulators", "design": {"substrate": "InGaSb2", "film": "Te", "fit": 1}, "method": "One abrupt interface between two stoichiometric slabs in vacuum, at 0 K, with the film strained to the substrate. Indices are on the axes of each space group's standard setting. Each crystal was relaxed beforehand in r²SCAN+rVV10 in VASP. The learned potential PET-MAD ranked its faces and endings, and with D3 chose the arrangement, and but for magnetic metals and some other magnets set the film's thinning and inner displacements and each slab's far face, which DFT holds as they are. r²SCAN+rVV10 in our DFT code (PAW, 480 eV, dipole correction) relaxed up to 6 Å on each side of the interface, and the same atoms of each slab alone, for up to three pairs of endings. The values are those of the pair with the highest work of separation less the cost of its two cuts, which is the potential's less what the bare slabs gain in DFT. Band edges are those of the unstrained bulk crystals in HSE06, plus any spin–orbit shift from r²SCAN in VASP, lined up by the atoms' potentials in each slab's middle, and followed to the interface along any field there.", "check_against_measurements": {"summary": "The valence offsets were compared with published measurements on 103 pairs, whatever face was measured, and the conduction offsets on 40, many of them derived from measured gaps. They were 0.91 and 0.93 eV off (root mean square). Half of the valence offsets were within 0.38 eV, but 19 missed by over 1 eV, and the worst by 3.9 eV. Sorted afterwards, those with a face that is said to be made neutral by a partly filled plane, or with a warning of a field, did no better than predicting no change, and those with a gap of over 6 eV were about 1.2 eV off. The work and the dipole are unchecked. About a fifth of the library was added after this comparison: most of its magnets, ordered alloys and semimetals, every crystal of over 24 atoms, and those with Pr, Nd or a noble gas.", "properties": {"valence offset": {"bar": "missed, with a mean error in a change of 0.92 eV, against a bar of 0.35 and 1.76 for predicting no change", "least_change_taken_as_resolved": "0.95 eV"}, "conduction offset": {"bar": "missed, with a mean error in a change of 0.70 eV, against a bar of 0.35 and 1.42 for predicting no change", "least_change_taken_as_resolved": "0.95 eV"}}}, "warnings": ["Under this face, InGaSb₂'s ordered cell has planes with unlike shares of In and Ga, where a random alloy's are alike. So its bare levels and the values belong to this ordering and ending, and needn't be the alloy's.", "InGaSb₂ is a small ordered cell, which stands for a crystal whose mixed atoms are usually disordered. Its gap and band edges may differ from a random one's by a few tenths of an eV.", "Nothing tests how far the two crystals would react in time, or whether this interface could be grown. Other faces, endings or oxygen contents can give very different values."], "caution": "Some of these results are doubtful; see the notes after them.", "substrate": {"formula": "InGaSb2", "space_group": "P-4m2", "lattice_lengths_A": [4.445, 4.445, 6.388], "face": "(001)", "cells_in_the_ending": 2, "outer_planes_before_relaxing": "In, Sb₂ at 1.7 Å", "on_the_relaxed_bare_face": "each element's outermost atom lies at a depth of 0.0 Å for In, 0.3 Å for Sb and 1.9 Å for Ga", "hse06_gap_eV": 0.11, "r2scan_rvv10_gap_without_spin_orbit_coupling_eV": 0.06, "spin_orbit_coupling_included": true, "bare_ionisation_energy_eV": 4.12, "bare_electron_affinity_eV": 4.01}, "film": {"formula": "Te", "space_group": "P3_121", "lattice_lengths_A": [4.467, 4.467, 5.95], "face": "(10-10)", "cells_in_the_ending": 1, "outer_planes_before_relaxing": "Te, Te at 1.0 Å, Te at 2.1 Å", "note": "The lattice lengths are the unstrained crystal's, and the bare levels the strained film's.", "hse06_gap_eV": 0.41, "r2scan_rvv10_gap_without_spin_orbit_coupling_eV": 0.34, "spin_orbit_coupling_included": true, "bare_ionisation_energy_eV": 4.69, "bare_electron_affinity_eV": 4.28}, "fit": "6 cells of Te(10-10) on 8 of InGaSb₂(001), with [1-210] along [010], in 158.0 Å² and 236 atoms; the film is strained by −0.4% and −0.5% in the plane and +0.8% along its normal", "values": {"valence_offset_eV": -0.14, "conduction_offset_eV": 0.15, "work_of_separation_J_per_m2": 0.6, "shortest_distance_across_A": 2.83, "interface_dipole_eV": 0.43, "alignment": "between types I and II, as the two valence edges are nearly level"}, "standard_errors": {}, "definitions": {"valence_offset_eV": "The film's valence edge less the substrate's.", "conduction_offset_eV": "The film's conduction edge less the substrate's.", "work_of_separation_J_per_m2": "The energy to part the interface into two relaxed slabs, with the film still strained.", "shortest_distance_across_A": "The shortest distance between an atom of the substrate and one of the film.", "interface_dipole_eV": "How far joining raises the film's levels against the substrate's, from where a common vacuum level puts them."}, "search": ["the learned potential PET-MAD, with D3's dispersion, relaxed 32 placings of 2 pairs of endings, and has a work of separation of 0.59 J/m² for this one", "InGaSb₂(001) is made neutral by a partly filled outer plane, and ends, before relaxing and in 2 cells of its face, in In, Sb₂ at 1.7 Å", "Te ends, before relaxing and in one cell of its face, in Te, Te at 1.0 Å, Te at 2.1 Å", "InGaSb₂'s indices are on its ordered cell's axes, and its (001) is the (100) face of its parent zincblende", "Te is chiral, and the search may have laid it in either hand"], "other_endings": ["in the same DFT with InGaSb₂ ending in Ga, Sb₂ at 1.5 Å, which ranks 0.21 J/m² behind: valence offset −0.28 eV, conduction offset +0.02 eV, dipole +0.04 eV and work of separation 0.35 J/m², with a bare ionisation energy of 4.37 eV for InGaSb₂ and Te–Ga nearest across (its joined cell's furthest atom, of Te, moved 1.07 Å; less sure, for a rearranged bare slab)"], "bonding": "shortest distance across 2.83 Å (Te–In, the film's atom first); contacts within 1.17 times their covalent radii and 0.7 Å of both atoms' shortest: Te–In 5.1 per nm² at 2.83–3.06 Å, Te–Sb 2.5 per nm² at 2.84–2.96 Å", "structure": {"cell_A": [[0.0, 8.889, 0.0], [-17.779, 0.0, 0.0], [0.0, 0.0, 60.48]], "symbols": "In Sb Sb Ga Ga Sb Sb In In Sb Sb Ga Ga Sb Sb In In Sb Sb Ga Ga Sb Sb In In Sb Sb Ga Ga Sb Sb In In Sb Sb Ga Ga Sb Sb In In Sb Sb Ga Ga Sb Sb In In Sb Sb Ga Ga Sb Sb In In Sb Sb Ga Ga Sb Sb In In Sb Sb Ga Ga Sb Sb In In Sb Sb Ga Ga Sb Sb In In Sb Sb Ga Ga Sb Sb In In Sb Sb Ga Ga Sb Sb In In Sb Sb Ga Ga Sb Sb In In Sb Sb Ga Ga Sb Sb In In Sb Sb Ga Ga Sb Sb In In Sb Sb Ga Ga Sb Sb In Te Te Te Te Te Te Te Te Te Te Te Te Te Te Te Te Te Te Te Te Te Te Te Te Te Te Te Te Te Te Te Te Te Te Te Te Te Te Te Te Te Te Te Te Te Te Te Te Te Te Te Te Te Te Te Te Te Te Te Te Te Te Te Te Te Te Te Te Te Te Te Te Te Te Te Te Te Te Te Te Te Te Te Te Te Te Te Te Te Te Te Te Te Te Te Te Te Te Te Te Te Te Te Te Te Te Te Te", "substrate_atoms": 128, "positions_from_the_learned_potential_A": [[-8.89, 0.01, 6.81], [-8.89, 6.23, 6.96], [-8.89, 2.68, 6.96], [-11.12, 6.67, 8.5], [-11.12, 2.23, 8.5], [-6.64, 4.45, 10.03], [-11.13, 4.45, 10.03], [-8.89, 0.0, 11.73], [-8.89, 4.44, 11.73], [-8.89, 6.67, 13.44], [-8.89, 2.22, 13.44], [-11.11, 6.67, 14.92], [-11.11, 2.22, 14.92], [-6.67, 4.44, 16.41], [-11.11, 4.44, 16.41], [-8.89, 0.0, 18.12], [-8.89, 4.44, 18.12], [-8.89, 6.67, 19.82], [-8.89, 2.22, 19.82], [-11.11, 6.67, 21.31], [-11.11, 2.22, 21.31], [-6.67, 4.44, 22.8], [-11.11, 4.44, 22.8], [-8.89, 0.0, 24.51], [-8.89, 4.44, 24.51], [-8.81, 6.66, 26.2], [-8.9, 2.23, 26.24], [-11.13, 6.78, 27.49], [-11.15, 2.15, 27.68], [-6.2, 4.48, 29.32], [-11.08, 4.55, 28.93], [-8.66, 5.2, 30.4], [-13.34, 4.46, 6.81], [-13.34, 1.78, 6.96], [-13.34, 7.13, 6.96], [-15.56, 2.23, 8.5], [-15.56, 6.67, 8.5], [-11.09, 0.0, 10.03], [-15.58, 0.01, 10.03], [-13.33, 4.44, 11.73], [-13.33, 0.0, 11.73], [-13.33, 2.22, 13.44], [-13.33, 6.67, 13.44], [-15.56, 2.22, 14.92], [-15.56, 6.67, 14.92], [-11.11, 0.0, 16.41], [-15.56, 0.0, 16.41], [-13.33, 4.44, 18.12], [-13.33, 0.0, 18.12], [-13.33, 2.22, 19.82], [-13.33, 6.67, 19.82], [-15.56, 2.22, 21.31], [-15.56, 6.67, 21.31], [-11.11, 0.0, 22.8], [-15.56, 0.0, 22.8], [-13.33, 4.44, 24.51], [-13.33, 0.0, 24.51], [-13.37, 2.2, 26.22], [-13.41, 6.69, 26.16], [-15.58, 2.07, 27.71], [-15.69, 6.87, 27.57], [-11.15, 8.8, 29.22], [-16.04, 8.86, 29.31], [-13.62, 8.01, 30.48], [-0.0, 0.01, 6.81], [-0.0, 6.23, 6.96], [-0.0, 2.68, 6.96], [-2.23, 6.67, 8.5], [-2.23, 2.23, 8.5], [-15.53, 4.45, 10.03], [-2.24, 4.45, 10.03], [0.0, 0.0, 11.73], [0.0, 4.44, 11.73], [0.0, 6.67, 13.44], [0.0, 2.22, 13.44], [-2.22, 6.67, 14.92], [-2.22, 2.22, 14.92], [-15.56, 4.44, 16.41], [-2.22, 4.44, 16.41], [0.0, 0.0, 18.12], [0.0, 4.44, 18.12], [0.0, 6.67, 19.82], [0.0, 2.22, 19.82], [-2.22, 6.67, 21.31], [-2.22, 2.22, 21.31], [-15.56, 4.44, 22.8], [-2.22, 4.44, 22.8], [0.0, 0.0, 24.51], [0.0, 4.44, 24.51], [-0.12, 6.65, 26.17], [-0.0, 2.23, 26.2], [-2.21, 6.63, 27.88], [-2.15, 2.17, 27.8], [-15.62, 4.54, 28.86], [-2.38, 4.34, 29.41], [-17.71, 4.56, 30.85], [-4.45, 4.46, 6.81], [-4.45, 1.78, 6.96], [-4.45, 7.13, 6.96], [-6.67, 2.23, 8.5], [-6.67, 6.67, 8.5], [-2.2, 0.0, 10.03], [-6.69, 0.01, 10.03], [-4.44, 4.44, 11.73], [-4.44, 0.0, 11.73], [-4.44, 2.22, 13.44], [-4.44, 6.67, 13.44], [-6.67, 2.22, 14.92], [-6.67, 6.67, 14.92], [-2.22, 0.0, 16.41], [-6.67, 0.0, 16.41], [-4.44, 4.44, 18.12], [-4.44, 0.0, 18.12], [-4.44, 2.22, 19.82], [-4.44, 6.67, 19.82], [-6.67, 2.22, 21.31], [-6.67, 6.67, 21.31], [-2.22, 0.0, 22.8], [-6.67, 0.0, 22.8], [-4.44, 4.44, 24.51], [-4.44, 0.0, 24.51], [-4.43, 2.2, 26.28], [-4.35, 6.67, 26.22], [-6.7, 2.37, 27.75], [-6.54, 6.56, 27.69], [-1.7, 8.86, 29.27], [-6.68, 8.86, 29.11], [-4.19, 0.36, 30.47], [-14.07, 0.7, 53.67], [-12.06, 7.9, 52.75], [-10.09, 0.76, 51.63], [-13.95, 7.44, 49.72], [-11.95, 1.24, 48.71], [-9.97, 7.45, 47.67], [-13.92, 0.78, 45.84], [-11.95, 7.9, 44.81], [-9.97, 0.78, 43.77], [-13.92, 7.44, 41.94], [-11.95, 1.24, 40.91], [-9.97, 7.45, 39.88], [-13.92, 0.78, 38.04], [-11.95, 7.9, 37.01], [-9.98, 0.74, 35.97], [-13.64, 7.84, 33.33], [-12.1, 1.35, 33.05], [-8.85, 8.12, 30.95], [-8.15, 0.7, 53.67], [-6.14, 7.9, 52.75], [-4.16, 0.76, 51.63], [-8.02, 7.44, 49.72], [-6.02, 1.24, 48.71], [-4.04, 7.45, 47.67], [-8.0, 0.78, 45.84], [-6.02, 7.9, 44.81], [-4.04, 0.78, 43.77], [-8.0, 7.44, 41.94], [-6.02, 1.24, 40.91], [-4.04, 7.45, 39.88], [-8.0, 0.78, 38.04], [-6.02, 7.9, 37.01], [-4.03, 0.73, 35.94], [-8.0, 7.38, 34.15], [-6.1, 1.21, 33.25], [-3.84, 6.89, 32.09], [-2.22, 0.7, 53.67], [-0.21, 7.9, 52.75], [-16.02, 0.76, 51.63], [-2.1, 7.44, 49.72], [-0.1, 1.24, 48.71], [-15.9, 7.45, 47.67], [-2.07, 0.78, 45.84], [-0.1, 7.9, 44.81], [-15.9, 0.78, 43.77], [-2.07, 7.44, 41.94], [-0.1, 1.24, 40.91], [-15.9, 7.45, 39.88], [-2.07, 0.78, 38.04], [-0.1, 7.9, 37.01], [-15.88, 0.75, 35.98], [-1.93, 7.36, 34.16], [-0.18, 1.01, 33.14], [-13.37, 4.97, 30.56], [-14.07, 5.14, 53.67], [-12.06, 3.46, 52.75], [-10.09, 5.21, 51.63], [-13.95, 2.99, 49.72], [-11.95, 5.68, 48.71], [-9.97, 3.01, 47.67], [-13.92, 5.22, 45.84], [-11.95, 3.46, 44.81], [-9.97, 5.23, 43.77], [-13.92, 3.0, 41.94], [-11.95, 5.68, 40.91], [-9.97, 3.01, 39.88], [-13.92, 5.22, 38.04], [-11.95, 3.46, 37.01], [-9.94, 5.32, 35.92], [-13.96, 3.1, 34.27], [-11.39, 6.14, 33.04], [-9.74, 3.4, 32.29], [-8.15, 5.14, 53.67], [-6.14, 3.46, 52.75], [-4.16, 5.21, 51.63], [-8.02, 2.99, 49.72], [-6.02, 5.68, 48.71], [-4.04, 3.01, 47.67], [-8.0, 5.22, 45.84], [-6.02, 3.46, 44.81], [-4.04, 5.23, 43.77], [-8.0, 3.0, 41.94], [-6.02, 5.68, 40.91], [-4.04, 3.01, 39.88], [-8.0, 5.22, 38.04], [-6.02, 3.46, 37.01], [-4.03, 5.2, 35.95], [-7.9, 3.07, 34.37], [-6.12, 5.56, 33.27], [-4.05, 2.91, 31.94], [-2.22, 5.14, 53.67], [-0.21, 3.46, 52.75], [-16.02, 5.21, 51.63], [-2.1, 2.99, 49.72], [-0.1, 5.68, 48.71], [-15.9, 3.01, 47.67], [-2.07, 5.22, 45.84], [-0.1, 3.46, 44.81], [-15.9, 5.23, 43.77], [-2.07, 3.0, 41.94], [-0.1, 5.68, 40.91], [-15.9, 3.01, 39.88], [-2.07, 5.22, 38.04], [-0.1, 3.46, 37.01], [-15.86, 5.25, 35.95], [-1.99, 2.95, 34.01], [-17.29, 6.45, 32.91], [-15.86, 2.56, 32.11]], "relaxed_positions_A": [[-8.89, 0.01, 6.81], [-8.89, 6.23, 6.96], [-8.89, 2.68, 6.96], [-11.12, 6.67, 8.5], [-11.12, 2.23, 8.5], [-6.64, 4.45, 10.03], [-11.13, 4.45, 10.03], [-8.89, 0.0, 11.73], [-8.89, 4.44, 11.73], [-8.89, 6.67, 13.44], [-8.89, 2.22, 13.44], [-11.11, 6.67, 14.92], [-11.11, 2.22, 14.92], [-6.67, 4.44, 16.41], [-11.11, 4.44, 16.41], [-8.89, 0.0, 18.12], [-8.89, 4.44, 18.12], [-8.89, 6.67, 19.82], [-8.89, 2.22, 19.82], [-11.11, 6.67, 21.31], [-11.11, 2.22, 21.31], [-6.67, 4.44, 22.8], [-11.11, 4.44, 22.8], [-8.89, 0.0, 24.51], [-8.89, 4.44, 24.51], [-8.8, 6.66, 26.2], [-8.91, 2.23, 26.24], [-11.13, 6.76, 27.46], [-11.15, 2.17, 27.68], [-6.24, 4.49, 29.34], [-11.07, 4.56, 28.94], [-8.71, 5.21, 30.49], [-13.34, 4.46, 6.81], [-13.34, 1.78, 6.96], [-13.34, 7.13, 6.96], [-15.56, 2.23, 8.5], [-15.56, 6.67, 8.5], [-11.09, 0.0, 10.03], [-15.58, 0.01, 10.03], [-13.33, 4.44, 11.73], [-13.33, 0.0, 11.73], [-13.33, 2.22, 13.44], [-13.33, 6.67, 13.44], [-15.56, 2.22, 14.92], [-15.56, 6.67, 14.92], [-11.11, 0.0, 16.41], [-15.56, 0.0, 16.41], [-13.33, 4.44, 18.12], [-13.33, 0.0, 18.12], [-13.33, 2.22, 19.82], [-13.33, 6.67, 19.82], [-15.56, 2.22, 21.31], [-15.56, 6.67, 21.31], [-11.11, 0.0, 22.8], [-15.56, 0.0, 22.8], [-13.33, 4.44, 24.51], [-13.33, 0.0, 24.51], [-13.37, 2.2, 26.22], [-13.42, 6.69, 26.15], [-15.57, 2.04, 27.73], [-15.68, 6.88, 27.57], [-11.14, 8.78, 29.18], [-16.01, 8.83, 29.34], [-13.58, 7.99, 30.49], [-0.0, 0.01, 6.81], [-0.0, 6.23, 6.96], [-0.0, 2.68, 6.96], [-2.23, 6.67, 8.5], [-2.23, 2.23, 8.5], [-15.53, 4.45, 10.03], [-2.24, 4.45, 10.03], [0.0, 0.0, 11.73], [0.0, 4.44, 11.73], [0.0, 6.67, 13.44], [0.0, 2.22, 13.44], [-2.22, 6.67, 14.92], [-2.22, 2.22, 14.92], [-15.56, 4.44, 16.41], [-2.22, 4.44, 16.41], [0.0, 0.0, 18.12], [0.0, 4.44, 18.12], [0.0, 6.67, 19.82], [0.0, 2.22, 19.82], [-2.22, 6.67, 21.31], [-2.22, 2.22, 21.31], [-15.56, 4.44, 22.8], [-2.22, 4.44, 22.8], [0.0, 0.0, 24.51], [0.0, 4.44, 24.51], [-0.12, 6.66, 26.17], [0.0, 2.23, 26.21], [-2.2, 6.67, 27.89], [-2.16, 2.18, 27.8], [-15.61, 4.53, 28.84], [-2.37, 4.36, 29.42], [-17.68, 4.61, 30.84], [-4.45, 4.46, 6.81], [-4.45, 1.78, 6.96], [-4.45, 7.13, 6.96], [-6.67, 2.23, 8.5], [-6.67, 6.67, 8.5], [-2.2, 0.0, 10.03], [-6.69, 0.01, 10.03], [-4.44, 4.44, 11.73], [-4.44, 0.0, 11.73], [-4.44, 2.22, 13.44], [-4.44, 6.67, 13.44], [-6.67, 2.22, 14.92], [-6.67, 6.67, 14.92], [-2.22, 0.0, 16.41], [-6.67, 0.0, 16.41], [-4.44, 4.44, 18.12], [-4.44, 0.0, 18.12], [-4.44, 2.22, 19.82], [-4.44, 6.67, 19.82], [-6.67, 2.22, 21.31], [-6.67, 6.67, 21.31], [-2.22, 0.0, 22.8], [-6.67, 0.0, 22.8], [-4.44, 4.44, 24.51], [-4.44, 0.0, 24.51], [-4.43, 2.21, 26.28], [-4.35, 6.67, 26.23], [-6.72, 2.39, 27.76], [-6.55, 6.58, 27.71], [-1.73, 8.89, 29.32], [-6.73, 8.88, 29.15], [-4.23, 0.35, 30.47], [-14.02, 0.66, 53.66], [-12.01, 7.86, 52.74], [-10.04, 0.72, 51.62], [-13.9, 7.4, 49.71], [-11.9, 1.2, 48.69], [-9.92, 7.41, 47.66], [-13.87, 0.74, 45.82], [-11.9, 7.86, 44.8], [-9.92, 0.74, 43.76], [-13.87, 7.4, 41.93], [-11.9, 1.2, 40.9], [-9.92, 7.41, 39.86], [-13.87, 0.74, 38.03], [-11.9, 7.86, 37.0], [-9.94, 0.74, 35.97], [-13.59, 7.77, 33.37], [-12.09, 1.34, 33.13], [-8.92, 8.14, 31.0], [-8.1, 0.66, 53.66], [-6.09, 7.86, 52.74], [-4.12, 0.72, 51.62], [-7.97, 7.4, 49.71], [-5.98, 1.2, 48.69], [-3.99, 7.41, 47.66], [-7.95, 0.74, 45.82], [-5.98, 7.86, 44.8], [-3.99, 0.74, 43.76], [-7.95, 7.4, 41.93], [-5.98, 1.2, 40.9], [-3.99, 7.41, 39.86], [-7.95, 0.74, 38.03], [-5.98, 7.86, 37.0], [-3.99, 0.7, 35.93], [-7.99, 7.36, 34.09], [-6.09, 1.15, 33.34], [-3.85, 6.87, 32.12], [-2.17, 0.66, 53.66], [-0.16, 7.86, 52.74], [-15.97, 0.72, 51.62], [-2.05, 7.4, 49.71], [-0.05, 1.2, 48.69], [-15.85, 7.41, 47.66], [-2.02, 0.74, 45.82], [-0.05, 7.86, 44.8], [-15.85, 0.74, 43.76], [-2.02, 7.4, 41.93], [-0.05, 1.2, 40.9], [-15.85, 7.41, 39.86], [-2.02, 0.74, 38.03], [-0.05, 7.86, 37.0], [-15.83, 0.73, 35.98], [-1.92, 7.36, 34.16], [-0.19, 1.03, 33.15], [-13.37, 4.95, 30.55], [-14.02, 5.1, 53.66], [-12.01, 3.42, 52.74], [-10.04, 5.17, 51.62], [-13.9, 2.95, 49.71], [-11.9, 5.64, 48.69], [-9.92, 2.97, 47.66], [-13.87, 5.18, 45.82], [-11.9, 3.42, 44.8], [-9.92, 5.19, 43.76], [-13.87, 2.96, 41.93], [-11.9, 5.64, 40.9], [-9.92, 2.97, 39.86], [-13.87, 5.18, 38.03], [-11.9, 3.42, 37.0], [-9.89, 5.3, 35.89], [-13.91, 3.08, 34.35], [-11.39, 6.11, 33.03], [-9.69, 3.22, 32.25], [-8.1, 5.1, 53.66], [-6.09, 3.42, 52.74], [-4.12, 5.17, 51.62], [-7.97, 2.95, 49.71], [-5.98, 5.64, 48.69], [-3.99, 2.97, 47.66], [-7.95, 5.18, 45.82], [-5.98, 3.42, 44.8], [-3.99, 5.19, 43.76], [-7.95, 2.96, 41.93], [-5.98, 5.64, 40.9], [-3.99, 2.97, 39.86], [-7.95, 5.18, 38.03], [-5.98, 3.42, 37.0], [-4.0, 5.2, 35.96], [-7.9, 3.02, 34.39], [-6.11, 5.51, 33.34], [-4.07, 2.91, 31.92], [-2.17, 5.1, 53.66], [-0.16, 3.42, 52.74], [-15.97, 5.17, 51.62], [-2.05, 2.95, 49.71], [-0.05, 5.64, 48.69], [-15.85, 2.97, 47.66], [-2.02, 5.18, 45.82], [-0.05, 3.42, 44.8], [-15.85, 5.19, 43.76], [-2.02, 2.96, 41.93], [-0.05, 5.64, 40.9], [-15.85, 2.97, 39.86], [-2.02, 5.18, 38.03], [-0.05, 3.42, 37.0], [-15.84, 5.23, 35.98], [-2.01, 2.96, 33.97], [-17.29, 6.52, 32.88], [-15.82, 2.57, 32.16]], "largest_force_eV_per_A": 0.02}, "notes_on_the_results": {"warnings": ["InGaSb₂'s bare levels, and so the dipole, are those of its partly filled plane, and may be far from a real surface's. So may the line-up, where the crystals hardly bond.", "r²SCAN inverts InGaSb₂'s bands, at least with spin–orbit coupling, so its shifts are those of its p and s levels at Γ, which were told apart once beforehand. Its edges are less sure for that.", "The joined cell has rearranged, moving an atom of Te in Te by 3.8 Å, and another search could end elsewhere.", "The crystals have begun to react or mix, and the values include that. These atoms have lost at least half of their shortest bonds to their own crystal, and are bonded to the other: 2 Te of Te (from Te to Sb).", "Alone, the slab of InGaSb₂ has rearranged, moving an atom of In by 1.3 Å. Its bare levels are that slab's, and the work is measured against it."]}, "run_times": ["structure search with the learned potential PET-MAD and D3 (236 atoms): 546 s on 16 vCPUs (AMD EPYC).", "r²SCAN+rVV10 potentials and edges of a bulk crystal in our DFT code, 2 runs (3 to 4 atoms): 4 s each on 16 vCPUs (AMD EPYC).", "HSE06 band edges of a bulk crystal in our DFT code, 2 runs (3 to 4 atoms): 6 to 7 s each on 16 vCPUs (AMD EPYC).", "r²SCAN+rVV10 relaxation of a slab in our DFT code, 2 runs (236 atoms): 1,164 to 1,173 s each on 60 vCPUs (AMD EPYC, Intel Xeon).", "r²SCAN+rVV10 single point of a slab in our DFT code, 2 runs (236 atoms): 588 to 702 s each on 60 vCPUs (Intel Xeon).", "r²SCAN+rVV10 relaxation of a slab in our DFT code, 3 runs (108 to 128 atoms): 231 to 258 s each on 16 vCPUs (AMD EPYC).", "r²SCAN+rVV10 single point of a slab in our DFT code, 3 runs (108 to 128 atoms): 204 to 311 s each on 16 vCPUs (AMD EPYC, Intel Xeon).", "r²SCAN+rVV10 relaxation of a slab in our DFT code, with no result as it stopped with an error, 4 runs: 305 to 467 s each on 16 vCPUs (AMD EPYC, Intel Xeon)."]}